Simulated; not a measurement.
{"material": "P6₃/mmc BN(0001) on P-42₁m BaS₃(100)", "family": "junctions of semiconductors and insulators", "design": {"substrate": "BaS3", "film": "BN", "fit": 1}, "method": "One abrupt interface between two stoichiometric slabs in vacuum, at 0 K, with the film strained to the substrate. Indices are on the axes of each space group's standard setting. Each crystal was relaxed beforehand in r²SCAN+rVV10 in VASP. The learned potential PET-MAD ranked its faces and endings, and with D3 chose the arrangement, and but for magnetic metals and some other magnets set the film's thinning and inner displacements and each slab's far face, which DFT holds as they are. r²SCAN+rVV10 in our DFT code (PAW, 480 eV, dipole correction) relaxed up to 6 Å on each side of the interface, and the same atoms of each slab alone, for up to three pairs of endings. The values are those of the pair with the highest work of separation less the cost of its two cuts, which is the potential's less what the bare slabs gain in DFT. Band edges are those of the unstrained bulk crystals in HSE06, plus any spin–orbit shift from r²SCAN in VASP, lined up by the atoms' potentials in each slab's middle, and followed to the interface along any field there.", "check_against_measurements": {"summary": "The valence offsets were compared with published measurements on 103 pairs, whatever face was measured, and the conduction offsets on 40, many of them derived from measured gaps. They were 0.91 and 0.93 eV off (root mean square). Half of the valence offsets were within 0.38 eV, but 19 missed by over 1 eV, and the worst by 3.9 eV. Sorted afterwards, those with a face that is said to be made neutral by a partly filled plane, or with a warning of a field, did no better than predicting no change, and those with a gap of over 6 eV were about 1.2 eV off. The work and the dipole are unchecked. About a fifth of the library was added after this comparison: most of its magnets, ordered alloys and semimetals, every crystal of over 24 atoms, and those with Pr, Nd or a noble gas.", "properties": {"valence offset": {"bar": "missed, with a mean error in a change of 0.92 eV, against a bar of 0.35 and 1.76 for predicting no change", "least_change_taken_as_resolved": "0.95 eV"}, "conduction offset": {"bar": "missed, with a mean error in a change of 0.70 eV, against a bar of 0.35 and 1.42 for predicting no change", "least_change_taken_as_resolved": "0.95 eV"}}}, "warnings": ["Nothing tests how far the two crystals would react in time, or whether this interface could be grown. Other faces, endings or oxygen contents can give very different values."], "substrate": {"formula": "BaS3", "space_group": "P-42_1m", "lattice_lengths_A": [6.869, 6.869, 4.164], "face": "(100)", "cells_in_the_ending": 1, "outer_planes_before_relaxing": "S, BaS at 1.2 Å, S at 2.5 Å", "on_the_relaxed_bare_face": "each element's outermost atom lies at a depth of 0.0 Å for S and 1.5 Å for Ba", "hse06_gap_eV": 2.45, "r2scan_rvv10_gap_without_spin_orbit_coupling_eV": 1.77, "spin_orbit_coupling_included": true, "bare_ionisation_energy_eV": 5.9, "bare_electron_affinity_eV": 3.44}, "film": {"formula": "BN", "space_group": "P6_3/mmc", "lattice_lengths_A": [2.502, 2.502, 6.471], "face": "(0001)", "cells_in_the_ending": 1, "outer_planes_before_relaxing": "BN, BN at 3.2 Å", "on_the_relaxed_bare_face": "each element's outermost atom lies at a depth of 0.0 Å for B and 0.0 Å for N", "note": "The lattice lengths are the unstrained crystal's, and the bare levels the strained film's.", "hse06_gap_eV": 5.52, "r2scan_rvv10_gap_without_spin_orbit_coupling_eV": 4.72, "spin_orbit_coupling_included": false, "bare_ionisation_energy_eV": 6.54, "bare_electron_affinity_eV": 1.02}, "fit": "16 cells of BN(0001) on 3 of BaS₃(100), with [1-100] along [001], in 85.8 Å² and 264 atoms; the film is strained by +2.9% and −3.9% in the plane and +0.5% along its normal", "values": {"valence_offset_eV": -0.84, "conduction_offset_eV": 2.22, "work_of_separation_J_per_m2": 0.23, "shortest_distance_across_A": 3.24, "interface_dipole_eV": -0.2, "alignment": "straddling (type I), with the lower conduction edge in BaS₃ and the higher valence edge in BaS₃"}, "standard_errors": {}, "definitions": {"valence_offset_eV": "The film's valence edge less the substrate's.", "conduction_offset_eV": "The film's conduction edge less the substrate's.", "work_of_separation_J_per_m2": "The energy to part the interface into two relaxed slabs, with the film still strained.", "shortest_distance_across_A": "The shortest distance between an atom of the substrate and one of the film.", "interface_dipole_eV": "How far joining raises the film's levels against the substrate's, from where a common vacuum level puts them."}, "search": ["the learned potential PET-MAD, with D3's dispersion, relaxed 32 placings, and has a work of separation of 0.24 J/m² for this one", "BaS₃ ends, before relaxing and in one cell of its face, in S, BaS at 1.2 Å, S at 2.5 Å", "BN ends, before relaxing and in one cell of its face, in BN, BN at 3.2 Å"], "other_endings": [], "bonding": "shortest distance across 3.24 Å (N–S, the film's atom first); contacts within 1.17 times their covalent radii and 0.7 Å of both atoms' shortest: none", "structure": {"cell_A": [[4.164, 0.0, 0.0], [0.0, 20.607, 0.0], [0.0, 0.0, 53.76]], "symbols": "S Ba S S S Ba S S S Ba S S S Ba S S S Ba S S S Ba S S S Ba S S S Ba S S S Ba S S S Ba S S S Ba S S S Ba S S S Ba S S S Ba S S S Ba S S S Ba S S S Ba S S S Ba S S B N B N B N B N B N B N B N B N B N B N B N B N B N B N B N B N B N B N B N B N B N B N B N B N B N B N B N B N B N B N B N B N B N B N B N B N B N B N B N B N B N B N B N B N B N B N B N B N B N B N B N B N B N B N B N B N B N B N B N B N B N B N B N B N B N B N B N B N B N B N B N B N B N B N B N B N B N B N B N B N B N B N B N B N B N B N B N B N B N B N B N B N B N B N B N B N", "substrate_atoms": 72, "positions_from_the_learned_potential_A": [[2.14, 1.43, 7.19], [4.14, 3.36, 8.67], [3.26, 0.14, 8.33], [2.14, 5.71, 9.58], [1.99, 2.17, 10.74], [4.14, 20.56, 11.9], [0.86, 3.41, 11.96], [1.99, 4.67, 13.16], [2.18, 1.23, 14.13], [0.0, 3.43, 15.36], [3.3, 0.0, 15.36], [2.18, 5.64, 16.59], [1.99, 2.2, 17.56], [0.0, 0.0, 18.79], [0.86, 3.43, 18.79], [1.99, 4.67, 20.03], [2.18, 1.23, 21.0], [0.02, 3.38, 22.24], [3.31, 20.59, 22.2], [2.16, 5.6, 23.41], [2.03, 2.27, 24.56], [0.04, 20.56, 25.52], [0.89, 3.55, 25.8], [2.01, 4.89, 26.9], [2.14, 8.3, 7.19], [4.14, 10.23, 8.67], [3.26, 7.01, 8.33], [2.14, 12.58, 9.58], [1.99, 9.04, 10.74], [4.14, 6.82, 11.9], [0.86, 10.28, 11.96], [1.99, 11.53, 13.16], [2.18, 8.1, 14.13], [0.0, 10.3, 15.36], [3.3, 6.87, 15.36], [2.18, 12.51, 16.59], [1.99, 9.07, 17.56], [0.0, 6.87, 18.79], [0.86, 10.3, 18.79], [1.99, 11.53, 20.03], [2.18, 8.1, 21.0], [0.02, 10.25, 22.25], [3.3, 6.84, 22.19], [2.17, 12.47, 23.41], [2.02, 9.14, 24.57], [4.15, 6.8, 25.47], [0.91, 10.43, 25.82], [2.04, 11.77, 26.89], [2.14, 15.17, 7.19], [4.14, 17.1, 8.67], [3.26, 13.87, 8.33], [2.14, 19.45, 9.58], [1.99, 15.91, 10.74], [4.14, 13.69, 11.9], [0.86, 17.15, 11.96], [1.99, 18.4, 13.16], [2.18, 14.97, 14.13], [0.0, 17.17, 15.36], [3.3, 13.74, 15.36], [2.18, 19.38, 16.59], [1.99, 15.94, 17.56], [0.0, 13.74, 18.79], [0.86, 17.17, 18.79], [1.99, 18.4, 20.03], [2.18, 14.97, 21.0], [0.03, 17.14, 22.25], [3.31, 13.71, 22.19], [2.19, 19.36, 23.44], [2.04, 16.0, 24.55], [0.01, 13.67, 25.46], [0.93, 17.29, 25.8], [2.07, 18.61, 26.89], [1.59, 0.24, 46.57], [0.92, 1.53, 46.56], [0.85, 1.53, 43.22], [1.52, 0.24, 43.22], [1.56, 0.25, 39.88], [0.89, 1.54, 39.88], [0.88, 1.54, 36.63], [1.55, 0.25, 36.63], [1.6, 0.23, 33.27], [0.93, 1.52, 33.28], [0.87, 1.48, 29.89], [1.54, 0.19, 29.92], [1.59, 2.81, 46.57], [0.92, 4.1, 46.56], [0.85, 4.1, 43.22], [1.52, 2.81, 43.22], [1.56, 2.83, 39.88], [0.89, 4.11, 39.88], [0.88, 4.11, 36.63], [1.55, 2.83, 36.63], [1.6, 2.81, 33.28], [0.93, 4.1, 33.28], [0.87, 4.05, 29.95], [1.54, 2.77, 29.91], [3.68, 1.53, 46.57], [3.0, 2.81, 46.56], [2.93, 2.81, 43.22], [3.6, 1.53, 43.22], [3.64, 1.54, 39.88], [2.97, 2.83, 39.88], [2.96, 2.83, 36.63], [3.64, 1.54, 36.63], [3.68, 1.52, 33.28], [3.01, 2.81, 33.28], [2.95, 2.77, 29.89], [3.62, 1.48, 29.85], [1.59, 5.39, 46.57], [0.92, 6.68, 46.56], [0.85, 6.68, 43.22], [1.52, 5.39, 43.22], [1.56, 5.4, 39.88], [0.89, 6.69, 39.88], [0.88, 6.69, 36.63], [1.55, 5.4, 36.63], [1.6, 5.38, 33.28], [0.92, 6.67, 33.28], [0.89, 6.62, 29.97], [1.55, 5.33, 30.03], [3.68, 4.1, 46.57], [3.0, 5.39, 46.56], [2.93, 5.39, 43.22], [3.6, 4.1, 43.22], [3.64, 4.11, 39.88], [2.97, 5.4, 39.88], [2.96, 5.4, 36.63], [3.64, 4.11, 36.63], [3.68, 4.09, 33.28], [3.01, 5.38, 33.28], [2.96, 5.34, 29.96], [3.63, 4.06, 29.94], [1.59, 7.96, 46.57], [0.92, 9.25, 46.56], [0.85, 9.25, 43.22], [1.52, 7.97, 43.22], [1.56, 7.98, 39.88], [0.89, 9.27, 39.88], [0.88, 9.26, 36.63], [1.55, 7.98, 36.63], [1.59, 7.96, 33.28], [0.92, 9.25, 33.28], [0.87, 9.2, 29.97], [1.55, 7.91, 29.95], [3.68, 6.68, 46.57], [3.0, 7.96, 46.56], [2.93, 7.97, 43.22], [3.6, 6.68, 43.22], [3.64, 6.69, 39.88], [2.97, 7.98, 39.88], [2.96, 7.98, 36.63], [3.64, 6.69, 36.63], [3.68, 6.67, 33.28], [3.01, 7.96, 33.28], [2.96, 7.92, 29.94], [3.64, 6.63, 29.91], [1.59, 10.54, 46.57], [0.92, 11.83, 46.56], [0.85, 11.83, 43.22], [1.52, 10.54, 43.22], [1.56, 10.55, 39.88], [0.89, 11.84, 39.88], [0.88, 11.84, 36.63], [1.55, 10.55, 36.63], [1.6, 10.54, 33.28], [0.92, 11.82, 33.28], [0.88, 11.78, 29.98], [1.55, 10.49, 30.0], [3.68, 9.25, 46.57], [3.0, 10.54, 46.56], [2.93, 10.54, 43.22], [3.6, 9.25, 43.22], [3.64, 9.27, 39.88], [2.97, 10.55, 39.88], [2.96, 10.55, 36.63], [3.64, 9.26, 36.63], [3.68, 9.25, 33.28], [3.0, 10.53, 33.28], [2.95, 10.49, 29.96], [3.63, 9.2, 29.94], [1.59, 13.12, 46.57], [0.92, 14.4, 46.56], [0.85, 14.41, 43.22], [1.52, 13.12, 43.22], [1.56, 13.13, 39.88], [0.89, 14.42, 39.88], [0.88, 14.42, 36.63], [1.55, 13.13, 36.63], [1.59, 13.11, 33.28], [0.92, 14.4, 33.28], [0.87, 14.36, 29.96], [1.54, 13.07, 30.0], [3.68, 11.83, 46.57], [3.0, 13.12, 46.56], [2.93, 13.12, 43.22], [3.6, 11.83, 43.22], [3.64, 11.84, 39.88], [2.97, 13.13, 39.88], [2.96, 13.13, 36.63], [3.64, 11.84, 36.63], [3.67, 11.82, 33.28], [3.0, 13.11, 33.28], [2.95, 13.07, 29.97], [3.63, 11.78, 29.98], [1.59, 15.69, 46.57], [0.92, 16.98, 46.56], [0.85, 16.98, 43.22], [1.52, 15.69, 43.22], [1.56, 15.71, 39.88], [0.89, 16.99, 39.88], [0.88, 16.99, 36.63], [1.55, 15.7, 36.63], [1.59, 15.69, 33.28], [0.92, 16.97, 33.28], [0.87, 16.94, 29.98], [1.54, 15.65, 29.97], [3.68, 14.4, 46.57], [3.0, 15.69, 46.56], [2.93, 15.69, 43.22], [3.6, 14.41, 43.22], [3.64, 14.42, 39.88], [2.97, 15.71, 39.88], [2.96, 15.7, 36.63], [3.64, 14.42, 36.63], [3.67, 14.4, 33.28], [3.0, 15.69, 33.28], [2.95, 15.65, 29.94], [3.63, 14.36, 29.92], [1.59, 18.27, 46.57], [0.92, 19.56, 46.56], [0.85, 19.56, 43.22], [1.52, 18.27, 43.22], [1.56, 18.28, 39.88], [0.89, 19.57, 39.88], [0.88, 19.57, 36.63], [1.55, 18.28, 36.63], [1.6, 18.26, 33.28], [0.93, 19.55, 33.28], [0.87, 19.51, 29.96], [1.54, 18.22, 30.05], [3.68, 16.98, 46.57], [3.0, 18.27, 46.56], [2.93, 18.27, 43.22], [3.6, 16.98, 43.22], [3.64, 16.99, 39.88], [2.97, 18.28, 39.88], [2.96, 18.28, 36.63], [3.64, 16.99, 36.63], [3.67, 16.97, 33.28], [3.0, 18.26, 33.28], [2.94, 18.22, 29.97], [3.62, 16.94, 29.96], [3.68, 19.56, 46.57], [3.0, 0.24, 46.56], [2.93, 0.24, 43.22], [3.6, 19.56, 43.22], [3.64, 19.57, 39.88], [2.97, 0.25, 39.88], [2.96, 0.25, 36.63], [3.64, 19.57, 36.63], [3.68, 19.55, 33.28], [3.01, 0.23, 33.27], [2.95, 0.19, 29.9], [3.62, 19.51, 29.93]], "relaxed_positions_A": [[2.14, 1.43, 7.19], [4.14, 3.36, 8.67], [3.26, 0.14, 8.33], [2.14, 5.71, 9.58], [1.99, 2.17, 10.74], [4.14, 20.56, 11.9], [0.86, 3.41, 11.96], [1.99, 4.67, 13.16], [2.18, 1.23, 14.13], [0.0, 3.43, 15.36], [3.3, 0.0, 15.36], [2.18, 5.64, 16.59], [1.99, 2.2, 17.56], [0.0, 0.0, 18.79], [0.86, 3.43, 18.79], [1.99, 4.67, 20.03], [2.18, 1.23, 21.0], [0.02, 3.4, 22.26], [3.31, 20.6, 22.21], [2.17, 5.62, 23.43], [2.01, 2.25, 24.52], [0.02, 20.56, 25.53], [0.86, 3.54, 25.75], [2.0, 4.82, 26.88], [2.14, 8.3, 7.19], [4.14, 10.23, 8.67], [3.26, 7.01, 8.33], [2.14, 12.58, 9.58], [1.99, 9.04, 10.74], [4.14, 6.82, 11.9], [0.86, 10.28, 11.96], [1.99, 11.53, 13.16], [2.18, 8.1, 14.13], [0.0, 10.3, 15.36], [3.3, 6.87, 15.36], [2.18, 12.51, 16.59], [1.99, 9.07, 17.56], [0.0, 6.87, 18.79], [0.86, 10.3, 18.79], [1.99, 11.53, 20.03], [2.18, 8.1, 21.0], [0.02, 10.26, 22.27], [3.31, 6.85, 22.2], [2.18, 12.48, 23.43], [2.0, 9.13, 24.55], [4.16, 6.8, 25.51], [0.88, 10.43, 25.78], [2.02, 11.73, 26.89], [2.14, 15.17, 7.19], [4.14, 17.1, 8.67], [3.26, 13.87, 8.33], [2.14, 19.45, 9.58], [1.99, 15.91, 10.74], [4.14, 13.69, 11.9], [0.86, 17.15, 11.96], [1.99, 18.4, 13.16], [2.18, 14.97, 14.13], [0.0, 17.17, 15.36], [3.3, 13.74, 15.36], [2.18, 19.38, 16.59], [1.99, 15.94, 17.56], [0.0, 13.74, 18.79], [0.86, 17.17, 18.79], [1.99, 18.4, 20.03], [2.18, 14.97, 21.0], [0.02, 17.15, 22.27], [3.31, 13.72, 22.2], [2.19, 19.37, 23.44], [2.01, 16.0, 24.53], [0.01, 13.68, 25.5], [0.89, 17.29, 25.77], [2.05, 18.58, 26.88], [1.5, 0.21, 46.47], [0.83, 1.5, 46.47], [0.76, 1.5, 43.13], [1.43, 0.22, 43.13], [1.47, 0.23, 39.79], [0.8, 1.51, 39.79], [0.79, 1.51, 36.54], [1.46, 0.23, 36.54], [1.6, 0.22, 33.25], [0.93, 1.51, 33.25], [0.87, 1.48, 29.93], [1.54, 0.19, 29.94], [1.5, 2.79, 46.47], [0.83, 4.08, 46.47], [0.76, 4.08, 43.13], [1.43, 2.79, 43.13], [1.47, 2.8, 39.79], [0.8, 4.09, 39.79], [0.79, 4.09, 36.54], [1.46, 2.8, 36.54], [1.6, 2.8, 33.25], [0.93, 4.09, 33.26], [0.87, 4.06, 29.98], [1.54, 2.77, 29.95], [3.59, 1.5, 46.47], [2.91, 2.79, 46.47], [2.84, 2.79, 43.13], [3.52, 1.5, 43.13], [3.55, 1.51, 39.79], [2.88, 2.8, 39.79], [2.88, 2.8, 36.54], [3.55, 1.51, 36.54], [3.69, 1.51, 33.25], [3.02, 2.8, 33.25], [2.95, 2.77, 29.93], [3.62, 1.48, 29.89], [1.5, 5.37, 46.47], [0.83, 6.65, 46.47], [0.76, 6.65, 43.13], [1.43, 5.37, 43.13], [1.47, 5.38, 39.79], [0.8, 6.67, 39.79], [0.79, 6.67, 36.54], [1.46, 5.38, 36.54], [1.6, 5.38, 33.26], [0.93, 6.66, 33.26], [0.87, 6.63, 29.99], [1.54, 5.34, 30.05], [3.59, 4.08, 46.47], [2.91, 5.37, 46.47], [2.84, 5.37, 43.13], [3.52, 4.08, 43.13], [3.55, 4.09, 39.79], [2.88, 5.38, 39.79], [2.88, 5.38, 36.54], [3.55, 4.09, 36.54], [3.69, 4.09, 33.26], [3.01, 5.38, 33.26], [2.95, 5.34, 29.99], [3.62, 4.05, 29.97], [1.5, 7.94, 46.47], [0.83, 9.23, 46.47], [0.76, 9.23, 43.13], [1.43, 7.94, 43.13], [1.47, 7.95, 39.79], [0.8, 9.24, 39.79], [0.79, 9.24, 36.54], [1.46, 7.95, 36.54], [1.6, 7.95, 33.26], [0.93, 9.24, 33.26], [0.87, 9.21, 29.98], [1.54, 7.92, 29.96], [3.59, 6.65, 46.47], [2.91, 7.94, 46.47], [2.84, 7.94, 43.13], [3.52, 6.65, 43.13], [3.55, 6.67, 39.79], [2.88, 7.95, 39.79], [2.88, 7.95, 36.54], [3.55, 6.67, 36.54], [3.69, 6.66, 33.26], [3.01, 7.95, 33.26], [2.95, 7.92, 29.96], [3.62, 6.63, 29.94], [1.5, 10.52, 46.47], [0.83, 11.8, 46.47], [0.76, 11.81, 43.13], [1.43, 10.52, 43.13], [1.47, 10.53, 39.79], [0.8, 11.82, 39.79], [0.79, 11.82, 36.54], [1.46, 10.53, 36.54], [1.6, 10.53, 33.26], [0.93, 11.82, 33.26], [0.86, 11.78, 30.0], [1.53, 10.49, 30.03], [3.59, 9.23, 46.47], [2.91, 10.52, 46.47], [2.84, 10.52, 43.13], [3.52, 9.23, 43.13], [3.55, 9.24, 39.79], [2.88, 10.53, 39.79], [2.88, 10.53, 36.54], [3.55, 9.24, 36.54], [3.69, 9.24, 33.26], [3.02, 10.53, 33.26], [2.94, 10.5, 29.99], [3.62, 9.21, 29.96], [1.5, 13.09, 46.47], [0.83, 14.38, 46.47], [0.76, 14.38, 43.13], [1.43, 13.09, 43.13], [1.47, 13.11, 39.79], [0.8, 14.39, 39.79], [0.79, 14.39, 36.54], [1.46, 13.1, 36.54], [1.6, 13.1, 33.26], [0.93, 14.39, 33.26], [0.86, 14.36, 29.99], [1.54, 13.07, 30.01], [3.59, 11.8, 46.47], [2.91, 13.09, 46.47], [2.84, 13.09, 43.13], [3.52, 11.81, 43.13], [3.55, 11.82, 39.79], [2.88, 13.11, 39.79], [2.88, 13.11, 36.54], [3.55, 11.82, 36.54], [3.69, 11.82, 33.26], [3.01, 13.1, 33.26], [2.95, 13.07, 29.99], [3.62, 11.78, 30.0], [1.5, 15.67, 46.47], [0.83, 16.96, 46.47], [0.76, 16.96, 43.13], [1.43, 15.67, 43.13], [1.47, 15.68, 39.79], [0.8, 16.97, 39.79], [0.79, 16.97, 36.54], [1.46, 15.68, 36.54], [1.6, 15.68, 33.26], [0.93, 16.97, 33.27], [0.86, 16.94, 30.01], [1.53, 15.65, 29.99], [3.59, 14.38, 46.47], [2.91, 15.67, 46.47], [2.84, 15.67, 43.13], [3.52, 14.38, 43.13], [3.55, 14.39, 39.79], [2.88, 15.68, 39.79], [2.88, 15.68, 36.54], [3.55, 14.39, 36.54], [3.69, 14.39, 33.26], [3.01, 15.68, 33.26], [2.94, 15.65, 29.97], [3.62, 14.36, 29.95], [1.5, 18.24, 46.47], [0.83, 19.53, 46.47], [0.76, 19.53, 43.13], [1.43, 18.25, 43.13], [1.47, 18.26, 39.79], [0.8, 19.55, 39.79], [0.79, 19.54, 36.54], [1.46, 18.26, 36.54], [1.6, 18.26, 33.26], [0.93, 19.54, 33.26], [0.87, 19.5, 29.98], [1.53, 18.22, 30.07], [3.59, 16.96, 46.47], [2.91, 18.24, 46.47], [2.84, 18.25, 43.13], [3.52, 16.96, 43.13], [3.55, 16.97, 39.79], [2.88, 18.26, 39.79], [2.88, 18.26, 36.54], [3.55, 16.97, 36.54], [3.68, 16.97, 33.26], [3.01, 18.26, 33.26], [2.94, 18.22, 29.99], [3.62, 16.93, 29.98], [3.59, 19.53, 46.47], [2.91, 0.21, 46.47], [2.84, 0.22, 43.13], [3.52, 19.53, 43.13], [3.55, 19.55, 39.79], [2.88, 0.23, 39.79], [2.88, 0.23, 36.54], [3.55, 19.54, 36.54], [3.68, 19.54, 33.26], [3.01, 0.23, 33.25], [2.95, 0.19, 29.93], [3.62, 19.51, 29.94]], "largest_force_eV_per_A": 0.091}, "run_times": ["structure search with the learned potential PET-MAD and D3 (264 atoms): 975 s on 16 vCPUs (Intel Xeon).", "r²SCAN+rVV10 potentials and edges of a bulk crystal in our DFT code, 2 runs (4 to 8 atoms): 3 to 10 s each on 16 vCPUs (AMD EPYC, Intel Xeon).", "HSE06 band edges of a bulk crystal in our DFT code, 2 runs (4 to 8 atoms): 4 to 15 s each on 16 vCPUs (AMD EPYC, Intel Xeon).", "r²SCAN+rVV10 relaxation of a slab in our DFT code, 3 runs (72 to 264 atoms): 95 to 1,183 s each on 16 vCPUs (Intel Xeon).", "r²SCAN+rVV10 single point of a slab in our DFT code, 3 runs (72 to 264 atoms): 103 to 300 s each on 16 vCPUs (Intel Xeon)."]}